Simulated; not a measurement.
{"subject": "Diffusion of the Ta vacancy along the (0001) twin boundary of TaN (WC type)", "series": ["Vacancies, alone or with a guest, diffusing along the (0001) twin boundary of TaN (WC type), in which the moving element changes", "Diffusion of the Ta vacancy along grain boundaries of TaN (WC type), in which the boundary changes"], "method": "Plane-wave PAW r²SCAN, at a cutoff of 510 eV, with no spin–orbit coupling, zero-point energy, tunnelling or entropy. The periodic cell has 144 sites and one defect, 8.8 Å from its images. Its size is fixed, as are the atoms at its second boundary, 11.5 Å away. The perfect crystal's cell has 128 sites, and meshes that are about as dense. A learned potential proposed the defect's forms and the hops between them, some of several atoms at once, within about 4.5 Å of the boundary. An optimiser of ours then relaxed on r²SCAN's forces the forms that might be lowest, and the forms and saddles of the lowest routes, aiming at 0.03 eV/Å, on 6 k-points and with a Gaussian smearing of 0.25 eV. Those runs had no spin. Hops in which atoms pass from site to site in a ring round the cell were left out. Each relaxed hop was traced from end to end, in steps that move no atom by more than about 1 Å, so a short one may have no points but its ends and its top. No frequencies were calculated. Each energy is a single point on 39 k-points, with a search for lower electronic states, extrapolated from a smearing of 0.15 eV. There the program solves a few k-points and interpolates to the rest, and the search's trials take a coarser mesh. The other methods are such single points on r²SCAN's deciding structures, on 39 k-points, scaled to their own volume of TaN: PBEsol (480 eV, lengths × 0.9954) and RPBE (480 eV, lengths × 1.0098). Lengths, charges and moments are r²SCAN's. A route is a chain of hops that carries the defect on without end, at least partly along the named direction, and its migration barrier is its highest point over that defect's lowest form. Of the host's atoms only Ta was sent from site to site, so forms and routes with antisites weren't sought, though any that turned up count. They could raise or lower the barrier. The clean boundary has the crystal's composition, and a strongly bound defect may mean that a real one doesn't. Each migration barrier counts from the lowest state in its own cell, so where the boundary binds the mover it can have a higher one than the crystal and still carry more.", "known_errors": "In random cases without a gap, a second search, twice as hard and on another potential, changed the easiest direction's value by 0.03 eV on average (2% of the mean value), and by over 0.1 eV in 4 of 32, and the other direction's by 0.02 eV on average (1% of the mean value), and by over 0.1 eV in 3 of 32. In tests, mostly of metals' grain boundaries, a new search in a cell of about twice the area changed the easiest direction's value by 0.15 eV on average (8% of the mean value), and by over 0.1 eV in 7 of 12, and the other direction's by 0.13 eV on average (6% of the mean value), and by over 0.1 eV in 3 of 11. One ordered boundary or interface at 0 K isn't a real one, which is more disordered and has many routes.", "lab_check": "Too few measurements could be compared to pass or fail our migration barriers in conducting compounds. The mean error of r²SCAN was 1.56 eV for 3 loosely measured activation energies of guests in films of TiN (205% of their size, with all of ours too high). Such measurements disagree widely, and a film may have open gaps between its grains.", "clean_boundary": {"method": "r²SCAN", "crystal": "WC type", "disorientation_deg": 60.0, "energy_J_m2": 0.287, "excess_volume_A": -0.07, "roomiest_hole_radius_A": 1.84, "roomiest_hole_radius_in_the_bulk_A": 1.84, "repeat_in_coincidence_cells": 1, "found_by": "A search of 1,372 trials on interatomic potentials, ranked by the learned PET-MAD, varied the grains' slide, the boundary's number of atoms and its repeat, at the crystal's composition. r²SCAN relaxed the lowest candidates, and this is the lowest of those that ended soundly, or the simplest that ties with it."}, "in_the_perfect_crystal": [{"defect": "the Ta vacancy", "searched": {"PET-MAD": {"starts": 5, "forms": 2, "paths": 8}, "r²SCAN": {"forms": 2, "paths": 1}}, "forms": [{"form": "A", "emptiest_Ta_site_before_it_was_emptied": {"neighbours_A": {"N": [2.23, 2.23, 2.23, 2.23, 2.23, 2.23]}, "next_atom_beyond_those_A": 2.88, "Voronoi_volume_A3": 10.8}, "nearest_atom_to_that_site_now_A": 2.33, "over_the_lowest_form_eV": {"r²SCAN": 0.0}}, {"form": "B", "emptiest_Ta_site_before_it_was_emptied": {"neighbours_A": {"N": [2.23, 2.23, 2.23, 2.23, 2.23, 2.23]}, "next_atom_beyond_those_A": 2.88, "Voronoi_volume_A3": 10.8}, "nearest_atom_to_that_site_now_A": 1.45, "host_atoms_well_off_their_sites": 1, "over_the_lowest_form_eV": {"r²SCAN": 2.03}}], "main_hops": [{"hop": 1, "between_forms": ["A", "B"], "atoms_that_move_A": [["Ta", 1.32]], "Ta_at_the_top": {"neighbours_A": {"N": [1.99, 1.99, 1.99]}, "next_atom_beyond_those_A": 3.11, "Voronoi_volume_A3": 14.5, "Bader_charge_e": 1.78}, "top_over_its_two_ends_eV": {"r²SCAN": [2.05, 0.03]}, "top_over_the_lowest_form_eV": {"r²SCAN": 2.05}}], "lowest_route_in_any_direction": {"hops_in_a_repeat": 2, "repeat_A": 2.88, "highest_hop": 1, "migration_barrier_eV": {"r²SCAN": 2.05, "PBEsol": 1.88, "RPBE": 1.71}}}], "at_the_boundary": [{"defect": "the Ta vacancy", "searched": {"PET-MAD": {"starts": 10, "forms": 2, "paths": 7}, "r²SCAN": {"forms": 2, "paths": 1}}, "forms": [{"form": "A", "emptiest_Ta_site_before_it_was_emptied": {"height_A": 1.41, "neighbours_A": {"N": [2.21, 2.21, 2.21, 2.22, 2.22, 2.22]}, "next_atom_beyond_those_A": 2.88, "Voronoi_volume_A3": 10.7}, "nearest_atom_to_that_site_now_A": 2.27, "over_the_lowest_form_eV": {"r²SCAN": 0.0}}, {"form": "B", "emptiest_Ta_site_before_it_was_emptied": {"height_A": 4.29, "neighbours_A": {"N": [2.22, 2.22, 2.22, 2.23, 2.23, 2.23]}, "next_atom_beyond_those_A": 2.88, "Voronoi_volume_A3": 10.8}, "nearest_atom_to_that_site_now_A": 2.31, "over_the_lowest_form_eV": {"r²SCAN": 0.91}}], "main_hops": [{"hop": 1, "between_forms": ["A", "A"], "atoms_that_move_A": [["Ta", 2.88]], "Ta_at_the_top": {"height_A": 1.53, "neighbours_A": {"N": [1.98, 2.02]}, "next_atom_beyond_those_A": 2.26, "Voronoi_volume_A3": 11.9, "Bader_charge_e": 2.0, "moment_muB": 0.04}, "top_over_its_two_ends_eV": {"r²SCAN": [3.79, 3.79]}, "top_over_the_lowest_form_eV": {"r²SCAN": 3.79}}], "lowest_route_along_[11-20]": {"hops_in_a_repeat": 1, "repeat_A": {"[11-20]": 2.94, "[-1100]": 0.0}, "highest_hop": 1, "migration_barrier_eV": {"r²SCAN": 3.79, "PBEsol": 3.73, "RPBE": 3.52}}, "lowest_route_along_[-1100]": {"hops_in_a_repeat": 1, "repeat_A": {"[11-20]": 1.47, "[-1100]": 2.54}, "highest_hop": 1, "migration_barrier_eV": {"r²SCAN": 3.79, "PBEsol": 3.73, "RPBE": 3.52}}}], "result": {"in the perfect crystal": {"migration_barrier_eV": {"r²SCAN": 2.05, "PBEsol": 1.88, "RPBE": 1.71}}, "along [11-20]": {"migration_barrier_eV": {"r²SCAN": 3.79, "PBEsol": 3.73, "RPBE": 3.52}}, "along [-1100]": {"migration_barrier_eV": {"r²SCAN": 3.79, "PBEsol": 3.73, "RPBE": 3.52}}, "segregation_energy_eV_negative_if_bound": {"r²SCAN": -1.0, "PBEsol": -1.1, "RPBE": -1.05}, "easiest_top_over_the_lowest_state_in_the_perfect_crystal_eV": {"r²SCAN": 2.78, "PBEsol": 2.63, "RPBE": 2.47}, "easiest_direction_less_the_perfect_crystal_eV": {"r²SCAN": 1.73, "PBEsol": 1.85, "RPBE": 1.81}, "agreement": "The methods agree on the sign. In r²SCAN, PBEsol and RPBE the migration barrier is higher along the boundary. They span 0.12 eV, or 6% of the largest.", "with_the_segregation_energy_counted": {"about": "That difference plus the segregation energy is the change in the activation energy of the flux that this defect carries, while it's dilute and in equilibrium with the perfect crystal. A strongly bound one soon fills its sites, and then gains less. Another defect may carry more.", "easiest_direction_less_the_perfect_crystal_eV": {"r²SCAN": 0.73, "PBEsol": 0.75, "RPBE": 0.76}, "agreement": "The methods agree on the sign. In r²SCAN, PBEsol and RPBE that flux has a higher activation energy along the boundary. They span 0.03 eV, or 4% of the largest."}, "log10_rates": {"about": "The common logarithm of (kT/h) exp(−E/kT), per second, with that migration barrier as E. The prefactor is assumed, and entropies and correlation are left out, so it may be off by a few powers of ten. It's for a defect that is already there.", "at_100_C": {"easiest direction": {"r²SCAN": -38.3, "PBEsol": -37.5, "RPBE": -34.7, "spread": 3.6}, "perfect crystal": {"r²SCAN": -14.8, "PBEsol": -12.5, "RPBE": -10.2, "spread": 4.6}}, "at_400_C": {"easiest direction": {"r²SCAN": -15.2, "PBEsol": -14.8, "RPBE": -13.2, "spread": 2.0}, "perfect crystal": {"r²SCAN": -2.2, "PBEsol": -0.9, "RPBE": 0.3, "spread": 2.5}}}}, "structures": {"of": "the Ta vacancy, at the boundary, relaxed in r²SCAN", "cell_A": [[8.8095, 0.0, 0.0], [-4.4048, 7.6293, 0.0], [0.0, 0.0, 22.9387]], "boundary_at_z_A": 11.47, "symbols": "N N N N N N N N N Ta Ta Ta Ta Ta Ta Ta Ta Ta Ta Ta Ta Ta Ta Ta Ta Ta Ta N N N N N N N N N N N N N N N N N N N N N N N N N N N N N N N N N N N N N N N N N N N N N N N N N N N N N N N N N N N N N N N Ta Ta Ta Ta Ta Ta Ta Ta Ta Ta Ta Ta Ta Ta Ta Ta Ta Ta Ta Ta Ta Ta Ta Ta Ta Ta Ta Ta Ta Ta Ta Ta Ta Ta Ta Ta Ta Ta Ta Ta Ta Ta Ta Ta Ta Ta Ta Ta Ta Ta Ta Ta Ta", "lowest_form_A": [[0.73, 1.27, 0.0], [-0.73, 3.82, 0.0], [-2.2, 6.36, 0.0], [3.67, 1.27, 0.0], [2.2, 3.82, 0.0], [0.73, 6.36, 0.0], [6.61, 1.27, 0.0], [5.14, 3.82, 0.0], [3.67, 6.36, 0.0], [-0.73, 2.12, 1.41], [2.2, 0.42, 21.53], [-2.2, 4.66, 1.41], [0.73, 2.97, 21.53], [-3.67, 7.2, 1.41], [-0.73, 5.51, 21.53], [2.2, 2.12, 1.41], [5.14, 0.42, 21.53], [0.73, 4.66, 1.41], [3.67, 2.97, 21.53], [-0.73, 7.2, 1.41], [2.2, 5.51, 21.53], [5.14, 2.12, 1.41], [8.07, 0.42, 21.53], [3.67, 4.66, 1.41], [6.61, 2.97, 21.53], [2.2, 7.2, 1.41], [5.14, 5.51, 21.53], [0.73, 1.27, 2.86], [0.73, 1.28, 5.76], [0.82, 1.22, 8.59], [0.79, 1.24, 11.49], [0.73, 1.27, 14.29], [0.73, 1.27, 17.19], [0.73, 1.27, 20.08], [-0.73, 3.81, 2.86], [-0.73, 3.8, 5.76], [-0.73, 3.91, 8.59], [-0.73, 3.88, 11.49], [-0.73, 3.81, 14.29], [-0.73, 3.81, 17.19], [-0.73, 3.81, 20.08], [-2.2, 6.36, 2.85], [-2.2, 6.36, 5.74], [-2.21, 6.35, 8.62], [-2.22, 6.35, 11.44], [-2.21, 6.36, 14.31], [-2.2, 6.36, 17.19], [-2.2, 6.36, 20.08], [3.67, 1.27, 2.85], [3.67, 1.27, 5.74], [3.67, 1.28, 8.62], [3.67, 1.29, 11.44], [3.67, 1.28, 14.31], [3.67, 1.27, 17.19], [3.67, 1.27, 20.08], [2.2, 3.81, 2.85], [2.2, 3.82, 5.74], [2.19, 3.81, 8.64], [2.2, 3.81, 11.45], [2.2, 3.81, 14.3], [2.2, 3.81, 17.19], [2.2, 3.82, 20.08], [0.74, 6.36, 2.85], [0.73, 6.36, 5.74], [0.74, 6.35, 8.62], [0.75, 6.35, 11.44], [0.74, 6.36, 14.31], [0.74, 6.36, 17.19], [0.73, 6.36, 20.08], [6.61, 1.27, 2.86], [6.62, 1.28, 5.76], [6.52, 1.22, 8.59], [6.55, 1.24, 11.49], [6.61, 1.27, 14.29], [6.61, 1.27, 17.19], [6.61, 1.27, 20.08], [5.14, 3.81, 2.85], [5.14, 3.82, 5.74], [5.15, 3.81, 8.64], [5.14, 3.81, 11.45], [5.15, 3.81, 14.3], [5.14, 3.82, 17.19], [5.14, 3.82, 20.08], [3.67, 6.36, 2.85], [3.67, 6.36, 5.74], [3.67, 6.37, 8.64], [3.67, 6.36, 11.45], [3.67, 6.36, 14.3], [3.67, 6.36, 17.19], [3.67, 6.36, 20.08], [-0.73, 2.12, 4.33], [-0.73, 2.12, 7.32], [2.21, 0.42, 12.87], [2.2, 0.42, 15.74], [2.2, 0.42, 18.64], [-2.2, 4.66, 4.3], [-2.19, 4.67, 7.19], [-2.16, 4.65, 10.06], [0.73, 2.96, 12.81], [0.73, 2.97, 15.73], [0.73, 2.97, 18.64], [-3.67, 7.21, 4.3], [-3.66, 7.21, 7.19], [-3.66, 7.24, 10.06], [-0.73, 5.52, 12.87], [-0.73, 5.51, 15.74], [-0.73, 5.51, 18.64], [2.2, 2.12, 4.3], [2.2, 2.11, 7.19], [2.17, 2.09, 10.06], [5.14, 0.42, 12.87], [5.14, 0.42, 15.74], [5.14, 0.42, 18.64], [0.73, 4.66, 4.3], [0.73, 4.67, 7.19], [0.7, 4.65, 10.06], [3.67, 2.97, 12.86], [3.67, 2.97, 15.74], [3.67, 2.97, 18.64], [-0.73, 7.2, 4.3], [-0.73, 7.2, 7.18], [-0.73, 7.2, 10.05], [2.2, 5.51, 12.86], [2.2, 5.51, 15.74], [2.2, 5.51, 18.64], [5.14, 2.12, 4.3], [5.14, 2.11, 7.19], [5.17, 2.09, 10.06], [8.08, 0.43, 12.81], [8.08, 0.43, 15.73], [8.08, 0.42, 18.64], [3.67, 4.66, 4.3], [3.67, 4.66, 7.18], [3.67, 4.66, 10.05], [6.62, 2.96, 12.81], [6.61, 2.97, 15.73], [6.61, 2.97, 18.64], [2.2, 7.21, 4.3], [2.19, 7.21, 7.19], [2.19, 7.24, 10.06], [5.14, 5.51, 12.86], [5.14, 5.51, 15.74], [5.14, 5.51, 18.64]], "top_of_the_easiest_route_A": [[0.73, 1.27, 0.0], [-0.73, 3.82, 0.0], [-2.2, 6.36, 0.0], [3.67, 1.27, 0.0], [2.2, 3.82, 0.0], [0.73, 6.36, 0.0], [6.61, 1.27, 0.0], [5.14, 3.82, 0.0], [3.67, 6.36, 0.0], [-0.73, 2.12, 1.41], [2.2, 0.42, 21.53], [-2.2, 4.66, 1.41], [0.73, 2.97, 21.53], [-3.67, 7.2, 1.41], [-0.73, 5.51, 21.53], [2.2, 2.12, 1.41], [5.14, 0.42, 21.53], [0.73, 4.66, 1.41], [3.67, 2.97, 21.53], [-0.73, 7.2, 1.41], [2.2, 5.51, 21.53], [5.14, 2.12, 1.41], [8.07, 0.42, 21.53], [3.67, 4.66, 1.41], [6.61, 2.97, 21.53], [2.2, 7.2, 1.41], [5.14, 5.51, 21.53], [0.73, 1.27, 2.86], [0.73, 1.28, 5.76], [0.8, 1.33, 8.67], [0.77, 1.31, 11.45], [0.74, 1.27, 14.3], [0.74, 1.27, 17.19], [0.74, 1.27, 20.08], [-0.73, 3.81, 2.86], [-0.74, 3.81, 5.74], [-0.86, 3.87, 8.48], [-0.76, 3.83, 11.55], [-0.73, 3.81, 14.31], [-0.73, 3.81, 17.19], [-0.73, 3.81, 20.08], [-2.21, 6.36, 2.85], [-2.21, 6.36, 5.74], [-2.21, 6.36, 8.64], [-2.2, 6.35, 11.46], [-2.19, 6.35, 14.31], [-2.2, 6.35, 17.2], [-2.2, 6.36, 20.08], [3.67, 1.27, 2.85], [3.67, 1.27, 5.73], [3.73, 1.24, 8.58], [3.76, 1.22, 11.5], [3.68, 1.27, 14.32], [3.68, 1.27, 17.2], [3.67, 1.27, 20.08], [2.2, 3.82, 2.86], [2.19, 3.82, 5.75], [2.2, 3.76, 8.66], [2.17, 3.77, 11.43], [2.21, 3.81, 14.3], [2.21, 3.81, 17.19], [2.2, 3.81, 20.08], [0.73, 6.36, 2.86], [0.73, 6.36, 5.74], [0.74, 6.42, 8.56], [0.77, 6.38, 11.5], [0.75, 6.34, 14.31], [0.74, 6.35, 17.19], [0.74, 6.36, 20.08], [6.61, 1.27, 2.86], [6.61, 1.27, 5.74], [6.55, 1.23, 8.57], [6.6, 1.23, 11.49], [6.63, 1.27, 14.31], [6.62, 1.27, 17.19], [6.61, 1.27, 20.08], [5.14, 3.82, 2.85], [5.13, 3.82, 5.73], [5.14, 3.82, 8.64], [5.15, 3.82, 11.45], [5.15, 3.81, 14.31], [5.14, 3.81, 17.19], [5.14, 3.81, 20.08], [3.67, 6.36, 2.86], [3.67, 6.36, 5.75], [3.66, 6.37, 8.67], [3.69, 6.35, 11.45], [3.68, 6.35, 14.3], [3.68, 6.35, 17.19], [3.67, 6.36, 20.08], [-0.74, 2.12, 4.31], [-0.76, 2.11, 7.25], [2.22, 0.42, 12.87], [2.21, 0.42, 15.75], [2.21, 0.42, 18.64], [-2.21, 4.66, 4.29], [-2.23, 4.68, 7.16], [-2.19, 4.66, 10.06], [0.74, 2.96, 12.86], [0.74, 2.96, 15.75], [0.74, 2.96, 18.64], [-3.68, 7.21, 4.3], [-3.67, 7.22, 7.2], [-3.64, 7.25, 10.07], [-0.72, 5.51, 12.86], [-0.72, 5.5, 15.75], [-0.73, 5.51, 18.64], [2.2, 2.12, 4.3], [2.21, 2.11, 7.19], [2.44, 1.96, 10.07], [5.16, 0.41, 12.89], [5.15, 0.42, 15.75], [5.14, 0.42, 18.64], [0.73, 4.66, 4.31], [0.73, 4.68, 7.22], [0.38, 3.38, 9.94], [3.68, 2.95, 12.87], [3.68, 2.96, 15.75], [3.68, 2.96, 18.64], [-0.74, 7.21, 4.29], [-0.73, 7.21, 7.18], [-0.67, 7.1, 10.06], [2.21, 5.5, 12.83], [2.21, 5.5, 15.74], [2.21, 5.51, 18.64], [5.14, 2.12, 4.29], [5.14, 2.11, 7.18], [5.25, 2.11, 10.06], [8.09, 0.43, 12.82], [8.09, 0.42, 15.74], [8.08, 0.42, 18.64], [3.66, 4.66, 4.3], [3.66, 4.66, 7.2], [3.66, 4.63, 10.07], [6.61, 2.95, 12.85], [6.62, 2.96, 15.75], [6.61, 2.96, 18.64], [2.2, 7.21, 4.3], [2.19, 7.21, 7.19], [2.15, 7.24, 10.09], [5.15, 5.5, 12.87], [5.15, 5.51, 15.74], [5.14, 5.51, 18.64]]}, "run_times": ["search for forms and paths on the learned potential PET-MAD (143 atoms): 208 s on 16 vCPUs (AMD EPYC).", "force constants on the learned potential PET-MAD, from which DFT's optimiser starts, 3 runs (143 atoms): 32 to 48 s each on 8 vCPUs (AMD EPYC, Intel Xeon).", "r²SCAN relaxations of forms, paths and saddles in the DFT code, 3 runs (143 atoms): 16 to 43 s each on one H100.", "search for forms and paths on the learned potential PET-MAD, 5 runs (127 to 143 atoms): 2 to 149 s each on 8 vCPUs (AMD EPYC, Intel Xeon).", "r²SCAN single point, with a search for lower electronic states, in the DFT code, 6 runs (127 to 143 atoms): 50 to 111 s each on one H100.", "PBEsol stresses of the perfect crystal, for its lattice, in the DFT code (2 atoms): 7 s on 16 vCPUs (AMD EPYC).", "PBEsol single point, with a search for lower electronic states, in the DFT code, 4 runs (127 to 143 atoms): 27 to 41 s each on one H100.", "RPBE stresses of the perfect crystal, for its lattice, in the DFT code (2 atoms): 10 s on 16 vCPUs (AMD EPYC).", "RPBE single point, with a search for lower electronic states, in the DFT code, 4 runs (127 to 143 atoms): 27 to 40 s each on one H100.", "r²SCAN single point, with a search for lower electronic states, in the DFT code, 2 runs (128 to 144 atoms): 491 to 1,423 s each on 16 vCPUs (AMD EPYC, Intel Xeon).", "PBEsol single point, with a search for lower electronic states, in the DFT code, 2 runs (128 to 144 atoms): 308 to 869 s each on 16 vCPUs (AMD EPYC, Intel Xeon).", "RPBE single point, with a search for lower electronic states, in the DFT code, 2 runs (128 to 144 atoms): 261 to 375 s each on 16 vCPUs (AMD EPYC, Intel Xeon).", "r²SCAN relaxations of forms, paths and saddles in the DFT code, 3 runs (127 atoms): 670 to 1,045 s each on 8 vCPUs (AMD EPYC 9755)."]}